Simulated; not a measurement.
{"material": "I4/mcm Zr₂Ni(110) on P2₁/m TiS₃(10-1)", "family": "metals on semiconductors and insulators", "design": {"substrate": "TiS3", "film": "Zr2Ni", "fit": 1}, "method": "One abrupt interface between two stoichiometric slabs in vacuum, at 0 K, with the film strained to the substrate. Indices are on the axes of each space group's standard setting. Each crystal was relaxed beforehand in r²SCAN+rVV10 in VASP. The learned potential PET-MAD ranked its faces and endings, and with D3 chose the arrangement, and but for magnetic metals and some other magnets set the film's thinning and inner displacements and each slab's far face, which DFT holds as they are. r²SCAN+rVV10 in our DFT code (PAW, 480 eV, dipole correction) relaxed up to 6 Å on each side of the interface, and the same atoms of each slab alone, for up to three pairs of endings. The values are those of the pair with the highest work of separation less the cost of its two cuts, which is the potential's less what the bare slabs gain in DFT. Band edges are those of the unstrained bulk crystals in HSE06, plus any spin–orbit shift from r²SCAN in VASP, lined up by the atoms' potentials in each slab's middle, and followed to the interface along any field there.", "check_against_measurements": {"summary": "The barriers were compared with published measurements on 249 pairs, whatever face was measured and with a pair's two barriers related by its measured gap, and were 0.45 eV off for electrons and 0.53 for holes (root mean square), with the largest misses on wide gaps. Their differences between two substrates under one metal beat predicting none, though for electrons only narrowly without the gaps of over 5 eV, but those between two metals on one substrate didn't: they were 0.44 eV off against 0.38, though 70% of those measured at 0.2 eV or more had the right sign. The works were compared with those of 62 pairs, mostly from liquid drops on ceramics or glass and then raised by 28% (the median by which the solid metals' calculated surface energies exceed their liquids' measured surface tensions), and were 0.76 J/m² too high on average, most of all on nitrides, SiC and diamond, and their differences were worse than predicting none (1.04 against 0.54 J/m²). The dipole is unchecked. Where two metals' barriers were calculated to differ by 0.65 eV or more, the measured difference was typically a third of that, so a ranking of metals is the calculation's, and may not hold in real contacts. The 25 electron barriers that were calculated at 0.6 eV or less, with 1.5 eV or more for holes, were 0.5 eV too low on average. About a fifth of the library was added after this comparison: most of its magnets, ordered alloys and semimetals, every crystal of over 24 atoms, and those with Pr, Nd or a noble gas. Eleven electron barriers with those metals, seven of them Cr's, were then 0.77 eV off, or 0.43 without Cr on BN, which was 2.2 eV too low. Three more were stopped unfinished.", "properties": {"electron barrier": {"bar": "missed, with an error in a change of substrate of 0.63 eV, against a bar of 0.40 and 1.31 for predicting no change", "least_change_taken_as_resolved": "0.65 eV"}, "hole barrier": {"bar": "missed, with an error in a change of substrate of 0.80 eV, against a bar of 0.40 and 1.71 for predicting no change", "least_change_taken_as_resolved": "0.8 eV"}}, "failed": {"a barrier's change between two metals on one substrate": "an error of 0.44 eV, against a bar of 0.40 and 0.38 for predicting no change", "work of separation": "an error in a change of 1.04 J/m², against a bar of 0.45 and 0.54 for predicting no change"}}, "known_limit": "Against measurements of liquid metals on crystals with a gap, this method's works of separation did worse than predicting no change. They are those of ideal, clean faces, and can be many times the measured ones, above all on diamond, SiC and nitrides.", "warnings": ["Nothing tests how far the two crystals would react in time, or whether this interface could be grown. Other faces, endings or oxygen contents can give very different values."], "caution": "Some of these results are doubtful; see the notes after them.", "substrate": {"formula": "TiS3", "space_group": "P2_1/m", "lattice_lengths_A": [4.988, 3.403, 8.81], "face": "(10-1)", "cells_in_the_ending": 1, "outer_planes_before_relaxing": "S, S₂ at 0.4 Å, Ti at 0.7 Å, Ti at 1.9 Å", "on_the_relaxed_bare_face": "each element's outermost atom lies at a depth of 0.0 Å for S and 0.8 Å for Ti", "hse06_gap_eV": 1.09, "r2scan_rvv10_gap_without_spin_orbit_coupling_eV": 0.49, "spin_orbit_coupling_included": false, "bare_ionisation_energy_eV": 5.72, "bare_electron_affinity_eV": 4.63}, "film": {"formula": "Zr2Ni", "space_group": "I4/mcm", "lattice_lengths_A": [6.451, 6.451, 5.235], "face": "(110)", "cells_in_the_ending": 1, "outer_planes_before_relaxing": "Zr₂, Zr at 1.5 Å, Ni₂ at 2.3 Å", "on_the_relaxed_bare_face": "each element's outermost atom lies at a depth of 0.0 Å for Zr and 2.0 Å for Ni", "note": "The lattice lengths are the unstrained crystal's, and the bare levels the strained film's.", "bare_work_function_eV": 3.53}, "fit": "4 cells of Zr₂Ni(110) on 3 of TiS₃(10-1), with [1-10] along [101], in 97.5 Å² and 192 atoms; the film is strained by +4.7% and −2.5% in the plane and −2.1% along its normal", "values": {"electron_barrier_eV": 0.29, "hole_barrier_eV": 0.79, "work_of_separation_J_per_m2": 4.23, "shortest_distance_across_A": 2.37, "interface_dipole_eV": -1.4}, "standard_errors": {"electron_barrier_eV": 0.2, "hole_barrier_eV": 0.2, "interface_dipole_eV": 0.2}, "definitions": {"electron_barrier_eV": "The substrate's conduction edge less the Fermi level.", "hole_barrier_eV": "The Fermi level less the substrate's valence edge.", "work_of_separation_J_per_m2": "The energy to part the interface into two relaxed slabs, with the film still strained.", "shortest_distance_across_A": "The shortest distance between an atom of the substrate and one of the film.", "interface_dipole_eV": "How far joining raises the film's levels against the substrate's, from where a common vacuum level puts them.", "standard_errors": "Rough allowances for tied endings, a field in a slab, charge in r²SCAN's bands or a semimetal's gap on the k-mesh. They aren't statistical, and leave out the method's own error."}, "search": ["the learned potential PET-MAD, with D3's dispersion, relaxed 32 placings of 2 pairs of endings, and has a work of separation of 4.25 J/m² for this one", "TiS₃ ends, before relaxing and in one cell of its face, in S, S₂ at 0.4 Å, Ti at 0.7 Å, Ti at 1.9 Å", "Zr₂Ni ends, before relaxing and in one cell of its face, in Zr₂, Zr at 1.5 Å, Ni₂ at 2.3 Å"], "other_endings": ["in the same DFT with Zr₂Ni ending in Zr, Ni₂ at 0.8 Å, Zr at 1.6 Å, which ranks 0.84 J/m² behind: electron barrier 0.28 eV, hole barrier 0.80 eV, dipole −1.27 eV and work of separation 3.39 J/m², with a bare work function of 3.64 eV for Zr₂Ni and Ni–S nearest across (its joined cell's furthest atom, of S, moved 2.62 Å; less sure, for charge in r²SCAN's own bands, a rearranged joined cell and the start of a reaction or of mixing)"], "bonding": "shortest distance across 2.37 Å (Zr–S, the film's atom first); contacts within 1.17 times their covalent radii and 0.7 Å of both atoms' shortest: Zr–S 31.8 per nm² at 2.37–2.96 Å", "structure": {"cell_A": [[0.0, 9.548, 0.0], [-10.209, 0.0, 0.0], [0.0, 0.0, 48.0]], "symbols": "S S S Ti Ti S S S S S S Ti Ti S S S S S S Ti Ti S S S S S S Ti Ti S S S S S S Ti Ti S S S S S S Ti Ti S S S S S S Ti Ti S S S S S S Ti Ti S S S S S S Ti Ti S S S S S S Ti Ti S S S S S S Ti Ti S S S S S S Ti Ti S S S S S S Ti Ti S S S S S S Ti Ti S S S S S S Ti Ti S S S Zr Ni Ni Zr Zr Zr Zr Ni Ni Zr Zr Zr Zr Ni Ni Zr Zr Zr Zr Ni Ni Zr Zr Zr Zr Ni Ni Zr Zr Zr Zr Ni Ni Zr Zr Zr Zr Ni Ni Zr Zr Zr Zr Ni Ni Zr Zr Zr Zr Ni Ni Zr Zr Zr Zr Ni Ni Zr Zr Zr Zr Ni Ni Zr Zr Zr Zr Ni Ni Zr Zr Zr", "substrate_atoms": 120, "positions_from_the_learned_potential_A": [[-5.95, 6.17, 6.55], [-5.96, 2.99, 6.73], [-4.25, 8.89, 6.87], [-4.25, 4.7, 7.4], [-5.96, 7.97, 8.42], [-5.95, 3.48, 8.73], [-4.25, 0.2, 8.72], [-4.25, 6.39, 9.22], [-5.96, 8.18, 11.09], [-5.96, 4.79, 11.47], [-4.25, 1.44, 11.48], [-4.25, 6.56, 11.8], [-5.96, 0.46, 13.01], [-5.96, 5.58, 13.33], [-4.25, 2.24, 13.34], [-4.25, 8.39, 13.72], [-5.96, 0.65, 15.65], [-5.96, 6.8, 16.03], [-4.25, 3.46, 16.04], [-4.25, 8.57, 16.37], [-5.96, 2.47, 17.57], [-5.96, 7.59, 17.9], [-4.25, 4.25, 17.91], [-4.25, 0.85, 18.28], [-5.96, 2.66, 20.22], [-5.96, 8.81, 20.59], [-4.25, 5.47, 20.6], [-4.25, 1.04, 20.93], [-5.96, 4.49, 22.13], [-5.96, 0.06, 22.46], [-4.25, 6.26, 22.47], [-4.25, 2.83, 22.82], [-5.88, 4.72, 24.68], [-6.06, 1.47, 25.59], [-4.21, 7.64, 25.54], [-4.27, 2.88, 25.29], [-6.25, 6.73, 26.0], [-4.3, 3.85, 27.53], [-4.48, 9.26, 28.62], [-3.2, 6.83, 28.61], [-2.55, 6.17, 6.55], [-2.56, 2.99, 6.73], [-0.85, 8.89, 6.87], [-0.85, 4.7, 7.4], [-2.55, 7.97, 8.42], [-2.55, 3.48, 8.73], [-0.85, 0.2, 8.72], [-0.85, 6.39, 9.22], [-2.55, 8.18, 11.09], [-2.55, 4.79, 11.47], [-0.85, 1.44, 11.48], [-0.85, 6.56, 11.8], [-2.55, 0.46, 13.01], [-2.55, 5.58, 13.33], [-0.85, 2.24, 13.34], [-0.85, 8.39, 13.72], [-2.55, 0.65, 15.65], [-2.55, 6.8, 16.03], [-0.85, 3.46, 16.04], [-0.85, 8.57, 16.37], [-2.55, 2.47, 17.57], [-2.55, 7.59, 17.9], [-0.85, 4.25, 17.91], [-0.85, 0.85, 18.28], [-2.55, 2.66, 20.22], [-2.55, 8.81, 20.59], [-0.85, 5.47, 20.6], [-0.85, 1.04, 20.93], [-2.55, 4.49, 22.13], [-2.55, 0.06, 22.46], [-0.85, 6.26, 22.47], [-0.83, 2.82, 22.88], [-2.61, 4.73, 24.77], [-2.48, 1.46, 25.53], [-0.83, 7.82, 25.55], [-0.91, 3.14, 25.24], [-2.38, 6.48, 26.35], [-1.67, 1.95, 28.69], [-10.09, 8.21, 28.65], [-0.68, 4.99, 27.45], [-9.36, 6.17, 6.55], [-9.36, 2.99, 6.73], [-7.66, 8.89, 6.87], [-7.66, 4.7, 7.4], [-9.36, 7.97, 8.42], [-9.36, 3.48, 8.73], [-7.66, 0.2, 8.72], [-7.65, 6.39, 9.22], [-9.36, 8.18, 11.09], [-9.36, 4.79, 11.47], [-7.66, 1.44, 11.48], [-7.66, 6.56, 11.8], [-9.36, 0.46, 13.01], [-9.36, 5.58, 13.33], [-7.66, 2.24, 13.34], [-7.66, 8.39, 13.72], [-9.36, 0.65, 15.65], [-9.36, 6.8, 16.03], [-7.66, 3.46, 16.04], [-7.66, 8.57, 16.37], [-9.36, 2.47, 17.57], [-9.36, 7.59, 17.9], [-7.66, 4.25, 17.91], [-7.66, 0.85, 18.28], [-9.36, 2.66, 20.22], [-9.36, 8.81, 20.59], [-7.66, 5.47, 20.6], [-7.66, 1.04, 20.93], [-9.36, 4.49, 22.13], [-9.36, 0.06, 22.46], [-7.66, 6.26, 22.47], [-7.68, 2.83, 22.88], [-9.38, 4.76, 24.72], [-9.37, 2.11, 26.67], [-7.91, 7.67, 24.91], [-7.61, 3.17, 25.29], [-9.22, 6.73, 26.72], [-7.08, 2.12, 28.81], [-7.21, 7.94, 27.84], [-7.45, 4.99, 27.25], [-6.76, 7.7, 41.45], [-5.49, 0.54, 40.79], [-8.04, 0.54, 40.8], [-4.2, 7.69, 39.99], [-6.76, 9.22, 38.59], [-6.76, 6.17, 38.6], [-4.2, 7.69, 37.07], [-8.03, 0.53, 36.32], [-5.48, 0.53, 36.32], [-6.75, 7.69, 35.57], [-4.2, 9.21, 34.08], [-4.19, 6.16, 34.08], [-6.74, 7.69, 32.6], [-5.44, 0.65, 31.89], [-8.09, 0.57, 31.85], [-4.23, 7.76, 30.95], [-6.66, 9.37, 29.85], [-6.93, 6.17, 29.67], [-9.31, 2.92, 41.45], [-8.04, 5.31, 40.79], [-0.38, 5.31, 40.8], [-6.76, 2.92, 39.99], [-9.31, 4.44, 38.59], [-9.31, 1.39, 38.6], [-6.76, 2.92, 37.07], [-0.37, 5.31, 36.32], [-8.03, 5.31, 36.32], [-9.31, 2.92, 35.57], [-6.78, 4.46, 34.08], [-6.75, 1.39, 34.09], [-9.32, 2.83, 32.48], [-8.07, 5.28, 31.72], [-0.23, 5.21, 31.82], [-6.75, 3.04, 31.12], [-9.03, 4.0, 28.92], [-9.47, 1.12, 29.22], [-1.65, 7.7, 41.45], [-0.38, 0.54, 40.79], [-2.93, 0.54, 40.8], [-9.31, 7.69, 39.99], [-1.66, 9.22, 38.59], [-1.66, 6.17, 38.6], [-9.31, 7.69, 37.07], [-2.93, 0.53, 36.32], [-0.37, 0.53, 36.32], [-1.65, 7.69, 35.57], [-9.32, 9.24, 34.11], [-9.31, 6.2, 34.07], [-1.65, 7.75, 32.54], [-0.43, 0.56, 31.77], [-2.98, 0.59, 31.81], [-9.28, 7.89, 31.1], [-2.06, 9.17, 29.46], [-1.1, 6.14, 29.73], [-4.2, 2.92, 41.45], [-2.93, 5.31, 40.79], [-5.48, 5.31, 40.8], [-1.65, 2.92, 39.99], [-4.21, 4.44, 38.59], [-4.21, 1.39, 38.6], [-1.65, 2.92, 37.07], [-5.48, 5.31, 36.32], [-2.93, 5.31, 36.32], [-4.2, 2.92, 35.57], [-1.61, 4.43, 34.07], [-1.66, 1.38, 34.05], [-4.16, 2.95, 32.55], [-2.79, 5.37, 31.88], [-5.49, 5.38, 31.83], [-1.63, 2.94, 30.99], [-4.07, 4.8, 29.82], [-4.26, 1.99, 29.26]], "relaxed_positions_A": [[-5.95, 6.17, 6.55], [-5.96, 2.99, 6.73], [-4.25, 8.89, 6.87], [-4.25, 4.7, 7.4], [-5.96, 7.97, 8.42], [-5.95, 3.48, 8.73], [-4.25, 0.2, 8.72], [-4.25, 6.39, 9.22], [-5.96, 8.18, 11.09], [-5.96, 4.79, 11.47], [-4.25, 1.44, 11.48], [-4.25, 6.56, 11.8], [-5.96, 0.46, 13.01], [-5.96, 5.58, 13.33], [-4.25, 2.24, 13.34], [-4.25, 8.39, 13.72], [-5.96, 0.65, 15.65], [-5.96, 6.8, 16.03], [-4.25, 3.46, 16.04], [-4.25, 8.57, 16.37], [-5.96, 2.47, 17.57], [-5.96, 7.59, 17.9], [-4.25, 4.25, 17.91], [-4.25, 0.85, 18.28], [-5.96, 2.66, 20.22], [-5.96, 8.81, 20.59], [-4.25, 5.47, 20.6], [-4.25, 1.04, 20.93], [-5.96, 4.49, 22.13], [-5.96, 0.06, 22.46], [-4.25, 6.26, 22.47], [-4.25, 2.82, 22.81], [-5.89, 4.68, 24.67], [-6.07, 1.45, 25.58], [-4.23, 7.61, 25.51], [-4.28, 2.85, 25.31], [-6.25, 6.69, 25.99], [-4.27, 3.85, 27.53], [-4.47, 9.22, 28.69], [-3.14, 6.84, 28.63], [-2.55, 6.17, 6.55], [-2.56, 2.99, 6.73], [-0.85, 8.89, 6.87], [-0.85, 4.7, 7.4], [-2.55, 7.97, 8.42], [-2.55, 3.48, 8.73], [-0.85, 0.2, 8.72], [-0.85, 6.39, 9.22], [-2.55, 8.18, 11.09], [-2.55, 4.79, 11.47], [-0.85, 1.44, 11.48], [-0.85, 6.56, 11.8], [-2.55, 0.46, 13.01], [-2.55, 5.58, 13.33], [-0.85, 2.24, 13.34], [-0.85, 8.39, 13.72], [-2.55, 0.65, 15.65], [-2.55, 6.8, 16.03], [-0.85, 3.46, 16.04], [-0.85, 8.57, 16.37], [-2.55, 2.47, 17.57], [-2.55, 7.59, 17.9], [-0.85, 4.25, 17.91], [-0.85, 0.85, 18.28], [-2.55, 2.66, 20.22], [-2.55, 8.81, 20.59], [-0.85, 5.47, 20.6], [-0.85, 1.04, 20.93], [-2.55, 4.49, 22.13], [-2.55, 0.06, 22.46], [-0.85, 6.26, 22.47], [-0.83, 2.82, 22.86], [-2.61, 4.68, 24.73], [-2.48, 1.43, 25.52], [-0.87, 7.77, 25.6], [-0.9, 3.12, 25.28], [-2.42, 6.42, 26.37], [-1.66, 1.97, 28.77], [-10.05, 8.19, 28.66], [-0.67, 4.96, 27.47], [-9.36, 6.17, 6.55], [-9.36, 2.99, 6.73], [-7.66, 8.89, 6.87], [-7.66, 4.7, 7.4], [-9.36, 7.97, 8.42], [-9.36, 3.48, 8.73], [-7.66, 0.2, 8.72], [-7.65, 6.39, 9.22], [-9.36, 8.18, 11.09], [-9.36, 4.79, 11.47], [-7.66, 1.44, 11.48], [-7.66, 6.56, 11.8], [-9.36, 0.46, 13.01], [-9.36, 5.58, 13.33], [-7.66, 2.24, 13.34], [-7.66, 8.39, 13.72], [-9.36, 0.65, 15.65], [-9.36, 6.8, 16.03], [-7.66, 3.46, 16.04], [-7.66, 8.57, 16.37], [-9.36, 2.47, 17.57], [-9.36, 7.59, 17.9], [-7.66, 4.25, 17.91], [-7.66, 0.85, 18.28], [-9.36, 2.66, 20.22], [-9.36, 8.81, 20.59], [-7.66, 5.47, 20.6], [-7.66, 1.04, 20.93], [-9.36, 4.49, 22.13], [-9.36, 0.06, 22.46], [-7.66, 6.26, 22.47], [-7.68, 2.83, 22.88], [-9.38, 4.71, 24.69], [-9.4, 2.04, 26.67], [-7.93, 7.64, 24.95], [-7.65, 3.16, 25.37], [-9.23, 6.7, 26.81], [-7.06, 2.09, 28.85], [-7.16, 7.85, 27.87], [-7.44, 4.93, 27.25], [-6.81, 7.64, 41.45], [-5.54, 0.48, 40.8], [-8.09, 0.48, 40.8], [-4.26, 7.63, 39.99], [-6.81, 9.16, 38.59], [-6.81, 6.11, 38.6], [-4.26, 7.63, 37.07], [-8.08, 0.47, 36.32], [-5.53, 0.47, 36.32], [-6.81, 7.63, 35.57], [-4.23, 9.13, 34.1], [-4.22, 6.08, 34.07], [-6.76, 7.63, 32.65], [-5.45, 0.59, 31.9], [-8.12, 0.54, 31.89], [-4.24, 7.76, 30.98], [-6.69, 9.32, 29.89], [-6.95, 6.11, 29.7], [-9.36, 2.86, 41.45], [-8.09, 5.25, 40.8], [-0.43, 5.25, 40.8], [-6.81, 2.86, 39.99], [-9.36, 4.38, 38.59], [-9.36, 1.33, 38.6], [-6.81, 2.86, 37.07], [-0.43, 5.24, 36.32], [-8.08, 5.25, 36.32], [-9.36, 2.86, 35.57], [-6.81, 4.43, 34.1], [-6.78, 1.3, 34.08], [-9.32, 2.79, 32.47], [-8.11, 5.26, 31.75], [-0.25, 5.16, 31.85], [-6.77, 3.04, 31.17], [-9.06, 3.93, 28.93], [-9.46, 1.1, 29.25], [-1.7, 7.64, 41.45], [-0.43, 0.48, 40.8], [-2.98, 0.48, 40.8], [-9.36, 7.63, 39.99], [-1.71, 9.16, 38.59], [-1.71, 6.11, 38.6], [-9.36, 7.63, 37.07], [-2.98, 0.47, 36.32], [-0.43, 0.47, 36.32], [-1.7, 7.63, 35.57], [-9.36, 9.2, 34.11], [-9.35, 6.18, 34.07], [-1.66, 7.71, 32.6], [-0.44, 0.52, 31.75], [-2.99, 0.54, 31.78], [-9.28, 7.88, 31.14], [-2.02, 9.14, 29.52], [-1.07, 6.12, 29.78], [-4.26, 2.86, 41.45], [-2.99, 5.25, 40.8], [-5.54, 5.25, 40.8], [-1.7, 2.86, 39.99], [-4.26, 4.38, 38.59], [-4.26, 1.33, 38.6], [-1.7, 2.86, 37.07], [-5.53, 5.24, 36.32], [-2.98, 5.25, 36.32], [-4.25, 2.86, 35.57], [-1.66, 4.35, 34.09], [-1.71, 1.31, 34.05], [-4.2, 2.87, 32.53], [-2.78, 5.32, 31.9], [-5.52, 5.32, 31.83], [-1.64, 2.93, 31.08], [-4.01, 4.81, 29.84], [-4.28, 1.97, 29.25]], "largest_force_eV_per_A": 0.026}, "notes_on_the_results": {"warnings": ["The Fermi level has reached r²SCAN's own conduction band, whose carriers hold it back, so the barriers are less sure. The edges are read just behind the relaxed atoms.", "The joined cell has rearranged, moving an atom of S in TiS₃ by 2.9 Å, and another search could end elsewhere.", "The crystals have begun to react or mix, and the values include that. These atoms have lost at least half of their shortest bonds to their own crystal, and are bonded to the other: 7 S of TiS₃ (from S to Zr) and 1 S of TiS₃ (from Ti to Zr)."]}, "run_times": ["structure search with the learned potential PET-MAD and D3 (192 atoms): 538 s on 16 vCPUs (AMD EPYC).", "r²SCAN+rVV10 potentials and edges of a bulk crystal in our DFT code (8 atoms): 4 s on 16 vCPUs (AMD EPYC).", "HSE06 band edges of a bulk crystal in our DFT code (8 atoms): 6 s on 16 vCPUs (AMD EPYC).", "r²SCAN+rVV10 relaxation of a slab in our DFT code, 6 runs (72 to 192 atoms): 89 to 2,240 s each on 16 vCPUs (AMD EPYC, Intel Xeon).", "r²SCAN+rVV10 single point of a slab in our DFT code, 2 runs (192 atoms): 368 to 446 s each on 60 vCPUs (AMD EPYC, Intel Xeon).", "r²SCAN+rVV10 single point of a slab in our DFT code, 3 runs (72 to 120 atoms): 51 to 149 s each on 16 vCPUs (AMD EPYC, Intel Xeon)."]}